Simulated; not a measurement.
{"formula": "Na4IrO5", "space_group": "P-1", "property": "magnetic ordering temperature, exchange couplings and magnons", "method": {"name": "r²SCAN linear response, with a classical Monte Carlo", "program": "The DFT code and UppASD 6.0.2"}, "notes": ["These values belong to the calculated collinear order, which may well not be the real one, and another order would have others.", "The spins are turned slightly, with all the electrons free to relax, and the energy is mapped on E = −Σ J e·e over pairs of unit vectors, so a positive J favours parallel spins.", "The model leaves out anisotropy, which can hold a collinear order against a small gain.", "The Curie–Weiss temperature is much rougher than an ordering temperature, and can have the wrong sign where couplings compete.", "A coupling's neighbours are the number of such pairs that an atom of its first site has, on average.", "With the same couplings, quantum spins S would have mean-field and Curie–Weiss temperatures (S + 1)/S times as large as these classical ones.", "An element's sites are numbered as they come in the structure.", "The values leave out spin–orbit coupling.", "The remaining notes are on the crystal's structure and ground state.", "With spin–orbit coupling a gap in r²SCAN is usually too narrow, so it needn't be nearer the real one than the gap without.", "The magnetic orders were compared without spin–orbit coupling, which is strong on Ir, and can change which is lowest.", "r²SCAN can choose the wrong magnetic order, or give one to a crystal that really has none."], "caution": "Some of these results are doubtful; see the notes after them.", "values": {"neel_temperature_K": null, "mean_field_temperature_K": null, "curie_weiss_temperature_K": -120, "model_keeps_the_order": false, "magnon_bandwidth_meV": null, "mean_spins_with_what_they_induce_μB": {"Ir": 2.89}, "chief_couplings": [{"pair": "Ir–Ir", "distance_Å": 3.21, "neighbours": 1, "spins": "opposed", "J_meV": -4.42}, {"pair": "Ir–Ir", "distance_Å": 5.49, "neighbours": 1, "spins": "opposed", "J_meV": -7.28}, {"pair": "Ir–Ir", "distance_Å": 5.55, "neighbours": 1, "spins": "parallel", "J_meV": -6.85}, {"pair": "Ir–Ir", "distance_Å": 5.62, "neighbours": 2, "spins": "opposed", "J_meV": -3.35}, {"pair": "Ir–Ir", "distance_Å": 5.62, "neighbours": 2, "spins": "opposed", "J_meV": -1.05}, {"pair": "Ir–Ir", "distance_Å": 5.67, "neighbours": 1, "spins": "parallel", "J_meV": -1.01}, {"pair": "Ir–Ir", "distance_Å": 6.34, "neighbours": 1, "spins": "opposed", "J_meV": -2.54}]}, "structure": {"cell": {"a": 5.617, "b": 5.631, "c": 8.433, "alpha": 109.2, "beta": 101.54, "gamma": 102}, "sites": [["Na", "1a", 0, 0, 0], ["Na", "1f", 0.5, 0, 0.5], ["Na", "2i", 0.0853, 0.198, 0.7041], ["Na", "2i", 0.202, 0.4001, 0.4008], ["Na", "2i", 0.2918, 0.5827, 0.0967], ["Ir", "2i", 0.3971, 0.8013, 0.7979], ["O", "2i", 0.1001, 0.6275, 0.8439], ["O", "2i", 0.1891, 0.8169, 0.5956], ["O", "2i", 0.3028, 0.0198, 0.2422], ["O", "2i", 0.3856, 0.1572, 0.9626], ["O", "2i", 0.4412, 0.4705, 0.6823]], "relaxed_in": "r²SCAN", "starting_structure": "a guess, made by putting other elements into another crystal's structure, and relaxing or resizing it with learned potentials"}, "ground_state": {"method": "r²SCAN", "program": "dft", "energy_above_hull_meV_per_atom": 0, "magnetic_order": "antiferromagnetic"}, "notes_on_the_results": {"notes": ["In this calculation it is an insulator. The moments on O1 (0.28 μB), O2 (0.26 μB), O3 (0.29 μB) and O5 (0.29 μB) count as induced, and not as spins. Induced moments are by Hirshfeld's partitioning.", "All of one atom's couplings add up to: Ir +14.0 meV. In such a sum each counts as positive where it favours this order. The model fades them out between 7 and 14 Å, and each sum is of the faded ones, though the chief couplings are given whole. In the model, parallel spins lie 23 meV per spin above this order, with the structure held.", "Cooled in UppASD, the model ends in a spiral or canted state, 1.6 meV per spin below this order. That gain is 18.6% of the cooled state's energy. In that state the Ir–Ir pairs at 5.55 Å that are parallel in this order have a mean cosine of −0.47, and the Ir–Ir pairs at 5.62 Å that are opposed in this order have a mean cosine of −0.15.", "In a classical Monte Carlo (UppASD) the cooled state orders at 29 K, against 66 K in mean field. Since that state isn't the collinear order that was calculated, neither of its temperatures is given as a value. Couplings from small turns may not hold so far from the calculated order, so they suggest only that turning some spins would lower it.", "The response is on a k-mesh of 48 points, with a smearing of 0.05 eV.", "The remaining notes are on the crystal's structure and ground state.", "The ground state's band edges weren't searched for again with spin–orbit coupling, so its gap with that may be too wide.", "Without a U, the gap in r²SCAN of a compound with moments on an open d shell can be several times too narrow."]}, "run_times": {"this_property": ["r²SCAN single point (40 atoms, 48 k-points, spin-polarised, light settings): 15 s on 16 vCPUs (Intel Xeon).", "r²SCAN single point with exchange couplings (40 atoms, 48 k-points, spin-polarised): 2.7 min on 16 vCPUs (Intel Xeon).", "UppASD, classical Heisenberg Monte Carlo temperature scan with the model's ground state (4 spins and 196 couplings per cell, supercells of some thousands of spins): 6.4 min on 2 vCPUs (AMD EPYC).", "Together these used 60 vCPU-minutes."]}}